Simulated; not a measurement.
{"property": "nucleation of a metal on a surface: a small cluster, flat against heaped", "metal": "Ir", "atoms": 6, "substrate": "bare monoclinic ZrO₂(-111)", "series": ["Ir clusters on bare monoclinic ZrO₂(-111), by the number of atoms", "Clusters of 6 atoms on bare monoclinic ZrO₂(-111), by the metal", "Clusters of 6 Ir atoms, by the substrate"], "slab": "The slab was cut from the bulk crystal, with 3 trilayers, of which the lowest is held. Its back is bare and relaxed. Its cell has 108 atoms.", "method": "Plane-wave PAW DFT, with a dipole correction, a 2×2 k-mesh and 0.03 eV of Gaussian smearing, from which the energies are extrapolated to none. r²SCAN+rVV10 (cutoff 570 eV) chose the structures. PBEsol (510 eV) and rev-vdW-DF2 (510 eV) relaxed those again wherever they give a value, with no wider search. All are on r²SCAN+rVV10's lattice. HSE06+D3(BJ) (510 eV) gives single points on r²SCAN+rVV10's structures. In the DFT code each final energy had a search for lower electronic states with collinear spins, which doesn't try every magnetic order. There is no spin–orbit, zero-point or thermal term, and no vibrations were calculated. The free atom is in each method's lowest state, which needn't be the real atom's.", "search": "The learned potentials PET-MAD-S v1.6.0 and PET-OMat-S v1.0.0 (with D3) and a third one relaxed 570 random, grown and altered starts, and any that split or came within 4.3 Å of its periodic image was dropped. r²SCAN+rVV10 at 450 eV on a 1×1 k-mesh shifted off Γ began to relax 23 of their low structures, and went on with 6, of which 3 had the full settings. A potential also chose some of the relaxations' steps, but every structure here ends on DFT's own forces (at most 0.06 eV/Å, or 0.08 in the other relaxed methods).", "definitions": "A cluster is heaped if an atom sits on top of others, or stands over 1.2 Å above one and clearly further from the slab, so an upright one counts. Any other is called flat, and can be tilted, puckered or even three-dimensional. Either may be a saddle. One under which a bond of the slab has parted counts apart, as reacted. Reactions, alloying and defects weren't searched for. But for their difference, the energies are of the lower of flat and heaped, and a positive binding is a gain.", "known_errors": "This method missed our own marks against measurements. In r²SCAN+rVV10, dimers' binding on metals had a median error of 47% (0.09 eV; always guessing the measured median gives 34%), too strong in 6 of 14, with the right sign in 10 of 11 changes over 0.1 eV. Lone atoms' binding, nearly all on metals, had a median error of 26% (0.53 eV; always guessing the measured median gives 15%), too strong in 21 of 26, with the right sign in 48 of 62 changes over 0.1 eV. Whether the flat cluster of six is the lower gave the observed wetting in 50 of 59 pairs, and wrongly said 'wets' in 9 and 'does not wet' in 0, while guessing that metals alone are wetted gets 50. No nitride, silica or passivated face was among these. A search of twice the effort from another seed, on 25 random pairs of this sort, ended over 0.1 eV lower for 8 of 129 structures and as much higher for 1 (by at most 1.2 eV, or 11% of that one's binding against free atoms). It found 6 forms that the first hadn't, and missed 3. With a denser mesh (and a metal one layer thicker) or a wider sheet, the binding per atom of 12 clusters of four against free atoms moved by at most 0.09 eV (2%). Heaped less flat moved by at most 0.11 eV (10% of its mean size), but for one case whose new search missed the lowest heap, by 2.0 eV.", "doubts": ["Some of these results are doubtful; see the notes after them."], "energies_eV": {"heaped less flat, for the whole cluster (positive if flat is lower)": {"r²SCAN+rVV10": -0.11, "PBEsol": -0.4, "rev-vdW-DF2": -0.03, "HSE06+D3(BJ)": -0.6}, "binding per atom, against lone adatoms": {"r²SCAN+rVV10": 2.02, "PBEsol": 2.11, "rev-vdW-DF2": 2.08, "HSE06+D3(BJ)": 1.91}, "binding of the last atom, against a lone adatom": {"r²SCAN+rVV10": 2.25, "PBEsol": 2.48, "rev-vdW-DF2": 2.35}, "energy per atom over the bulk metal": {"r²SCAN+rVV10": 2.44, "PBEsol": 2.47, "rev-vdW-DF2": 2.36}, "binding per atom, against free atoms": {"r²SCAN+rVV10": 5.13, "PBEsol": 5.9, "rev-vdW-DF2": 5.35, "HSE06+D3(BJ)": 4.75}, "binding against two clusters, of 4 and 2 atoms": {"r²SCAN+rVV10": 2.65, "PBEsol": 2.86, "rev-vdW-DF2": 2.7, "HSE06+D3(BJ)": 2.44}, "binding against two clusters, of 3 and 3 atoms": {"r²SCAN+rVV10": 2.57, "PBEsol": 2.76, "rev-vdW-DF2": 2.48}}, "agreement_on_the_sign": {"heaped less flat, for the whole cluster (positive if flat is lower)": "too close to tell, as a value is within 0.05 eV of zero", "binding per atom, against lone adatoms": "all 4 methods agree"}, "structures_in_r²SCAN+rVV10": {"surface_cell_ang": [[11.97, 0.0], [-4.98, 11.11]], "flat": {"shape": "planar", "raised_atoms": 0, "distances_between_neighbours_ang": [2.33, 2.35, 2.37, 2.38, 2.41, 2.43, 2.52, 2.53, 3.22], "each_atom's_nearest_in_the_slab_ang": ["Zr 3.00, Zr 3.02, O 3.12, O 3.23", "Zr 3.08, O 3.12, Zr 3.16, O 3.26", "O 1.93", "O 1.92", "O 1.91", "Zr 3.04, O 3.11, O 3.45"], "heights_over_the_clean_slab's_highest_atom_but_H_ang": [1.33, 1.41, 1.26, 1.37, 0.93, 1.67], "largest_move_of_a_slab_atom_but_H_ang": 0.73, "bader_charge_e": -0.2, "atoms'_Hirshfeld_moments_muB": [0.6, 0.4, 0.4, 0.3, -0.3, 0.5], "moment_of_the_cell_muB": 2.0, "highest_filled_and_lowest_empty_level_on_the_mesh_from_the_vacuum_eV": [-5.31, -4.72], "binding_within_the_cluster_lifted_off_and_frozen_eV": 21.97, "binding_of_that_frozen_cluster_to_the_slab_eV": 8.72, "distance_to_its_periodic_image_ang": 7.2, "atoms_from_its_middle_ang": ["Ir 0.53 0.80 0.00", "Ir -1.95 0.30 0.08", "Ir -1.18 2.50 -0.07", "Ir 2.79 -0.08 0.04", "Ir -1.22 -1.87 -0.40", "Ir 1.03 -1.64 0.34"], "nearest_slab_atoms_ang": ["O -2.23 -3.28 -1.20", "O 4.20 0.34 -1.18", "O -1.57 4.03 -1.18", "Zr 2.43 1.33 -2.26", "Zr -0.57 -0.21 -2.63", "O -2.59 -0.87 -2.74", "O 1.52 -0.66 -2.57", "Zr -0.43 3.22 -2.88", "O -1.76 1.62 -2.90", "Zr 1.92 -2.65 -2.38", "O -0.22 -2.30 -3.26", "Zr -3.68 0.98 -2.48", "O 1.43 3.28 -1.86", "Zr -3.86 -2.42 -2.31"]}, "heaped": {"shape": "three-dimensional", "raised_atoms": 1, "distances_between_neighbours_ang": [2.39, 2.43, 2.43, 2.47, 2.48, 2.52, 2.53, 2.55, 2.59, 2.93, 3.17], "each_atom's_nearest_in_the_slab_ang": ["O 2.06", "O 2.07", "O 1.96", "O 2.14, O 2.20", "Zr 3.95", "O 2.19"], "heights_over_the_clean_slab's_highest_atom_but_H_ang": [1.11, 1.03, 1.14, 0.58, 2.54, 1.17], "largest_move_of_a_slab_atom_but_H_ang": 0.74, "bader_charge_e": -0.01, "atoms'_Hirshfeld_moments_muB": [0.5, 0.4, 0.8, -0.1, -0.3, 0.6], "moment_of_the_cell_muB": 2.0, "highest_filled_and_lowest_empty_level_on_the_mesh_from_the_vacuum_eV": [-4.77, -4.1], "binding_within_the_cluster_lifted_off_and_frozen_eV": 21.67, "binding_of_that_frozen_cluster_to_the_slab_eV": 9.13, "distance_to_its_periodic_image_ang": 8.1, "atoms_from_its_middle_ang": ["Ir 1.79 1.72 -0.15", "Ir 1.62 -0.70 -0.23", "Ir -0.32 -2.09 -0.12", "Ir -0.69 1.42 -0.68", "Ir -0.17 0.08 1.28", "Ir -2.23 -0.43 -0.09"], "nearest_slab_atoms_ang": ["O -1.04 -3.59 -1.16", "O 2.43 3.17 -1.46", "O 2.78 -1.07 -1.91", "O -0.63 3.48 -1.23", "O -3.82 -0.87 -1.54", "O -0.77 1.40 -2.88", "Zr 0.36 -0.50 -2.59", "Zr -2.73 0.79 -2.47", "Zr 3.69 0.93 -2.06", "Zr 0.70 2.96 -2.77", "O -1.56 -1.13 -2.89", "Zr -2.69 -2.67 -2.19", "O -3.32 2.87 -1.86", "O 1.77 1.10 -3.32", "O 0.97 -2.52 -3.19"]}}, "states_in_HSE06+D3(BJ)": {"flat": {"moment_of_the_cell_muB": 2.0, "highest_filled_and_lowest_empty_level_on_the_mesh_from_the_vacuum_eV": [-5.54, -4.33]}, "heaped": {"moment_of_the_cell_muB": 2.0, "highest_filled_and_lowest_empty_level_on_the_mesh_from_the_vacuum_eV": [-5.0, -3.68]}, "clean slab": {"band_edges_from_the_vacuum_on_a_2x2_mesh_through_Gamma_eV": [-7.54, -2.34]}, "D3's_part_of_heaped_less_flat_which_can_jump_with_coordination_eV": -0.05}, "lone_adatom": {"binding_against_the_free_atom_eV": {"r²SCAN+rVV10": 3.11, "PBEsol": 3.8, "rev-vdW-DF2": 3.27, "HSE06+D3(BJ)": 2.83}, "in_r²SCAN+rVV10": {"each_atom's_nearest_in_the_slab_ang": ["O 2.07, O 2.21, O 2.25"], "heights_over_the_clean_slab's_highest_atom_but_H_ang": [0.27], "largest_move_of_a_slab_atom_but_H_ang": 0.85, "bader_charge_e": 0.01, "atoms'_Hirshfeld_moments_muB": [0.9], "moment_of_the_cell_muB": 1.0, "highest_filled_and_lowest_empty_level_on_the_mesh_from_the_vacuum_eV": [-4.93, -3.0]}}, "free_atom's_unpaired_electrons": {"r²SCAN+rVV10": 3.0, "PBEsol": 3.0, "rev-vdW-DF2": 3.0, "HSE06+D3(BJ)": 3.0}, "bulk_metal_cohesive_energy_eV": {"r²SCAN+rVV10": 7.58, "PBEsol": 8.38, "rev-vdW-DF2": 7.71}, "clean_slab_in_r²SCAN+rVV10": {"band_edges_from_the_vacuum_on_a_2x2_mesh_through_Gamma_eV": [-6.85, -2.73]}, "other_runs": "Those of the lone adatom, the clean slab and the other references are in this pair's record of two atoms, and each smaller cluster's in its own.", "notes_on_the_results": {"doubts": ["With 1, 2 and 3 Ir a reacted structure lies lower in r²SCAN+rVV10, so the intact ones that the energies use are only metastable.", "The program questioned the state or energy of the flat cluster in HSE06+D3(BJ) (unconfirmed_state), the heaped cluster in r²SCAN+rVV10 (unconfirmed_state) and the heaped cluster in HSE06+D3(BJ) (unconfirmed_state)."]}, "run_times": ["relaxations with a learned potential, and not DFT, 5 runs (114 atoms): 1 to 29 s each on one shared H100.", "search for a cluster's structures on the learned potential PET-MAD-S v1.6.0 (114 atoms): 1,063 s on 8 vCPUs (AMD EPYC).", "search for a cluster's structures on the learned potential PET-OMat-S v1.0.0 (114 atoms): 573 s on 8 vCPUs (AMD EPYC).", "r²SCAN+rVV10 points of a first look at a cluster, in the DFT code, 8 runs (114 atoms): 282 to 1,141 s each on 8 vCPUs (AMD EPYC, AMD EPYC 9755, Intel Xeon).", "r²SCAN+rVV10 points of a first look at a cluster (first steps chosen on PET-MAD-S v1.6.0, corrected to them), in the DFT code, 10 runs (114 atoms): 283 to 903 s each on 8 vCPUs (AMD EPYC, AMD EPYC 9755, Intel Xeon).", "r²SCAN+rVV10 points of a first look at a cluster (first steps chosen on PET-OMat-S v1.0.0, corrected to them), in the DFT code, 5 runs (114 atoms): 375 to 898 s each on 8 vCPUs (AMD EPYC, AMD EPYC 9755, Intel Xeon).", "r²SCAN+rVV10 points that relax a cluster (first steps chosen on PET-OMat-S v1.0.0, corrected to them), in the DFT code, 3 runs (114 atoms): 497 to 652 s each on 8 vCPUs (AMD EPYC, AMD EPYC 9755, Intel Xeon).", "r²SCAN+rVV10 points that relax a cluster, in the DFT code, 2 runs (114 atoms): 486 to 562 s each on 8 vCPUs (AMD EPYC, AMD EPYC 9755).", "r²SCAN+rVV10 points that relax a cluster (first steps chosen on PET-MAD-S v1.6.0, corrected to them), in the DFT code (114 atoms): 523 s on 8 vCPUs (AMD EPYC 9755).", "r²SCAN+rVV10 points that relax a cluster, with the search for lower states (first steps chosen on PET-OMat-S v1.0.0, corrected to them), in the DFT code, 3 runs (114 atoms): 1,372 to 4,741 s each on 16 vCPUs (AMD EPYC, Intel Xeon).", "PBEsol points that relax a cluster, with the search for lower states (first steps chosen on PET-OMat-S v1.0.0, corrected to them), in the DFT code, 2 runs (114 atoms): 611 to 1,025 s each on 16 vCPUs (AMD EPYC, Intel Xeon).", "rev-vdW-DF2 points that relax a cluster, with the search for lower states (first steps chosen on PET-OMat-S v1.0.0, corrected to them), in the DFT code, 2 runs (114 atoms): 653 to 1,491 s each on 16 vCPUs (AMD EPYC, Intel Xeon).", "HSE06+D3(BJ) single point of a cluster on its slab, with the search for lower states, in the DFT code, 2 runs (114 atoms): 300 to 408 s each on one H100.", "r²SCAN+rVV10 single points of a cluster lifted off its slab, with the search for lower states, in the DFT code, 2 runs (6 atoms): 1,275 to 2,265 s each on 8 vCPUs (Intel Xeon)."]}